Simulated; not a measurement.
{"material": "I4/mmm MoSi₂(001) on R-3 MgPdF₆(01-12)", "family": "metals on semiconductors and insulators", "design": {"substrate": "MgPdF6", "film": "MoSi2", "fit": 1}, "method": "One abrupt interface between two stoichiometric slabs in vacuum, at 0 K, with the film strained to the substrate. Each crystal was relaxed beforehand in r²SCAN+rVV10 in VASP. The learned potential PET-MAD ranked its faces and endings, and with D3 chose the arrangement, and but for a ferromagnet set the film's thinning and inner displacements and each slab's far face, which DFT holds as they are. r²SCAN+rVV10 in our DFT code (PAW, 480 eV, dipole correction) relaxed up to 6 Å on each side of the interface, and the same atoms of each slab alone, for up to three pairs of endings. The values are those of the pair with the highest work of separation less what its two cuts cost in the potential. Band edges are those of the unstrained bulk crystals in HSE06, plus any spin–orbit shift from r²SCAN in VASP, lined up by the atoms' potentials in each slab's middle, and followed to the interface along any field there.", "check_against_measurements": {"summary": "The barriers were compared with published measurements on 249 pairs, whatever face was measured and with a pair's two barriers related by its measured gap, and were 0.45 eV off for electrons and 0.53 for holes (root mean square), with the largest misses on wide gaps. Their differences between two substrates under one metal beat predicting none, though for electrons only narrowly without the gaps of over 5 eV, but those between two metals on one substrate didn't: they were 0.44 eV off against 0.38, though 70% of those measured at 0.2 eV or more had the right sign. The works were compared with those of 62 pairs, mostly from liquid drops on ceramics or glass and then raised by 28% (the median by which the solid metals' calculated surface energies exceed their liquids' measured surface tensions), and were 0.76 J/m² too high on average, most of all on nitrides, SiC and diamond, and their differences were worse than predicting none (1.04 against 0.54 J/m²). The dipole is unchecked. Where two metals' barriers were calculated to differ by 0.65 eV or more, the measured difference was typically a third of that, so a ranking of metals is the calculation's, and may not hold in real contacts. The 25 electron barriers that were calculated at 0.6 eV or less, with 1.5 eV or more for holes, were 0.5 eV too low on average. About a fifth of the library was added after this comparison: most of its magnets, ordered alloys and semimetals, every crystal of over 24 atoms, and those with Pr, Nd or a noble gas. Eleven electron barriers with those metals, seven of them Cr's, were then 0.77 eV off, or 0.43 without Cr on BN, which was 2.2 eV too low. Three more were stopped unfinished.", "properties": {"electron barrier": {"bar": "missed, with an error in a change of substrate of 0.63 eV, against a bar of 0.40 and 1.31 for predicting no change", "least_change_taken_as_resolved": "0.65 eV"}, "hole barrier": {"bar": "missed, with an error in a change of substrate of 0.80 eV, against a bar of 0.40 and 1.71 for predicting no change", "least_change_taken_as_resolved": "0.8 eV"}}, "failed": {"a barrier's change between two metals on one substrate": "an error of 0.44 eV, against a bar of 0.40 and 0.38 for predicting no change", "work of separation": "an error in a change of 1.04 J/m², against a bar of 0.45 and 0.54 for predicting no change"}}, "warnings": ["Nothing tests whether the two crystals would react, or whether this interface could be grown. Other faces, endings or oxygen contents can give very different values."], "caution": "Some of these results are doubtful; see the notes after them.", "substrate": {"formula": "MgPdF6", "space_group": "R-3", "lattice_lengths_A": [4.859, 4.859, 13.521], "face": "(01-12)", "cells_in_the_ending": 1, "outer_planes_before_relaxing": "F, F₂ at 1.2 Å, MgPd at 1.8 Å, F₂ at 2.3 Å", "hse06_gap_eV": 4.24, "spin_orbit_coupling_included": true, "bare_ionisation_energy_eV": 11.01, "bare_electron_affinity_eV": 6.77}, "film": {"formula": "MoSi2", "space_group": "I4/mmm", "lattice_lengths_A": [3.198, 3.198, 7.817], "face": "(001)", "cells_in_the_ending": 1, "outer_planes_before_relaxing": "Si, Mo at 1.3 Å, Si at 2.6 Å", "bare_work_function_eV": 4.62}, "fit": "5 cells of MoSi₂(001) on 2 of MgPdF₆(01-12), with [2-10] along [20-2-1], in 51.6 Å² and 141 atoms; the film is strained by +5.0% and −3.9% in the plane and +0.5% along its normal", "values": {"electron_barrier_eV": 0.59, "hole_barrier_eV": 3.65, "work_of_separation_J_per_m2": 3.61, "shortest_distance_across_A": 1.61, "interface_dipole_eV": -2.75}, "standard_errors": {}, "definitions": {"electron_barrier_eV": "The substrate's conduction edge less the Fermi level.", "hole_barrier_eV": "The Fermi level less the substrate's valence edge.", "work_of_separation_J_per_m2": "The energy to part the interface into two relaxed slabs, with the film still strained.", "shortest_distance_across_A": "The shortest distance between an atom of the substrate and one of the film.", "interface_dipole_eV": "How far joining raises the film's levels against the substrate's, from where a common vacuum level puts them."}, "search": ["the learned potential PET-MAD, with D3's dispersion, relaxed 32 placings, and has a work of separation of 3.86 J/m² for this one", "MgPdF₆ ends, before relaxing and in one cell of its face, in F, F₂ at 1.2 Å, MgPd at 1.8 Å, F₂ at 2.3 Å", "MoSi₂ ends, before relaxing and in one cell of its face, in Si, Mo at 1.3 Å, Si at 2.6 Å"], "other_endings": [], "bonding": "shortest distance across 1.61 Å (Si–F, the film's atom first); contacts within 1.17 times their covalent radii and 0.7 Å of both atoms' shortest: Si–F 9.7 per nm² at 1.61–1.65 Å", "structure": {"cell_A": [[4.859, 5.309, 0.0], [-4.859, 5.309, 0.0], [0.0, 0.0, 48.0]], "symbols": "F F F Mg Pd F F F F F F Mg Pd F F F F F F Mg Pd F F F F F F Mg Pd F F F F F F Mg Pd F F F F F F Mg Pd F F F F F F Mg Pd F F F F F F Mg Pd F F F F F F Mg Pd F F F F F F Mg Pd F F F F F F Mg Pd F F F F F F Mg Pd F F F Si Mo Si Si Mo Si Si Mo Si Si Mo Si Si Mo Si Si Mo Si Si Mo Si Si Mo Si Si Mo Si Si Mo Si Si Mo Si Si Mo Si Si Mo Si Si Mo Si Si Mo Si", "substrate_atoms": 96, "positions_from_the_learned_potential_A": [[-0.69, 7.64, 7.4], [1.55, 3.16, 8.59], [-3.98, 5.82, 8.58], [2.35, 4.76, 9.34], [0.01, 2.14, 9.12], [-0.84, 9.1, 9.63], [-1.54, 6.43, 9.63], [0.72, 1.93, 10.94], [1.63, 4.59, 11.1], [-0.9, 5.36, 12.24], [-1.62, 8.05, 12.26], [0.0, 1.72, 12.78], [2.42, 4.38, 12.84], [-3.25, 6.02, 13.36], [0.87, 3.4, 13.37], [3.17, 4.15, 14.58], [-0.74, 6.82, 14.64], [1.56, 2.26, 15.85], [0.82, 4.95, 15.86], [2.43, 3.95, 16.4], [0.0, 1.29, 16.4], [-0.82, 8.25, 16.93], [-1.56, 5.63, 16.95], [0.74, 1.07, 18.15], [1.69, 3.74, 18.22], [3.99, 4.49, 19.42], [-1.61, 7.18, 19.44], [0.0, 0.86, 19.97], [2.43, 3.52, 19.97], [1.61, 5.16, 20.5], [0.87, 2.54, 20.52], [-1.69, 8.6, 21.73], [-0.74, 5.96, 21.79], [-3.3, 6.71, 23.0], [0.82, 4.09, 23.01], [2.41, 3.1, 23.52], [0.01, 0.42, 23.51], [-0.87, 7.37, 24.11], [3.34, 4.72, 24.18], [-4.11, 5.43, 25.24], [1.71, 3.04, 25.56], [-0.67, 8.21, 26.65], [-0.77, 4.24, 27.05], [-0.15, 10.02, 26.77], [-2.23, 7.07, 26.92], [1.71, 3.6, 28.42], [-3.71, 5.91, 27.54], [-1.54, 6.44, 28.79], [-0.69, 2.33, 7.4], [1.55, 8.47, 8.59], [0.88, 5.82, 8.58], [-2.51, 4.76, 9.34], [0.01, 7.45, 9.12], [-0.84, 3.79, 9.63], [3.32, 6.43, 9.63], [0.72, 7.24, 10.94], [-3.23, 4.59, 11.1], [3.96, 5.36, 12.24], [-1.62, 2.74, 12.26], [0.0, 7.03, 12.78], [-2.44, 4.38, 12.84], [1.61, 6.02, 13.36], [0.87, 8.71, 13.37], [-1.69, 4.15, 14.58], [-0.74, 1.51, 14.64], [1.56, 7.57, 15.85], [-4.04, 4.95, 15.86], [-2.43, 3.95, 16.4], [0.0, 6.6, 16.4], [-0.82, 2.94, 16.93], [3.3, 5.63, 16.95], [0.74, 6.38, 18.15], [-3.17, 3.74, 18.22], [-0.87, 4.49, 19.42], [-1.61, 1.87, 19.44], [0.0, 6.17, 19.97], [-2.43, 3.52, 19.97], [-3.25, 5.16, 20.5], [0.87, 7.85, 20.52], [-1.69, 3.29, 21.73], [4.12, 5.96, 21.79], [1.56, 6.71, 23.0], [0.82, 9.4, 23.01], [-2.41, 3.09, 23.54], [-0.01, 5.75, 23.54], [-0.79, 2.06, 24.11], [-1.54, 4.77, 24.14], [0.72, 5.67, 25.34], [2.1, 8.2, 25.54], [-0.36, 2.16, 28.74], [2.98, 5.71, 26.79], [1.19, 4.57, 26.84], [-1.43, 2.41, 26.9], [-2.99, 3.46, 28.78], [0.99, 5.95, 28.71], [-0.7, 9.82, 28.77], [3.96, 4.51, 40.6], [2.99, 6.63, 39.35], [3.96, 4.51, 38.1], [0.07, 7.7, 36.8], [3.96, 4.52, 35.52], [2.98, 6.64, 34.22], [3.95, 4.52, 32.94], [2.97, 6.62, 31.69], [4.01, 4.52, 30.38], [-2.84, 3.45, 40.6], [-3.81, 5.57, 39.35], [-2.84, 3.45, 38.1], [2.99, 6.64, 36.8], [-2.84, 3.45, 35.52], [-3.82, 5.58, 34.22], [-2.84, 3.46, 32.94], [-3.81, 5.6, 31.68], [-2.88, 3.48, 30.38], [-1.87, 6.64, 40.6], [2.02, 3.45, 39.35], [-1.87, 6.64, 38.1], [-0.9, 4.52, 36.8], [-1.87, 6.64, 35.52], [2.02, 3.46, 34.21], [-1.87, 6.64, 32.95], [2.02, 3.44, 31.63], [-1.81, 6.59, 30.4], [1.05, 5.57, 40.6], [0.07, 7.7, 39.35], [1.05, 5.58, 38.1], [2.02, 3.46, 36.8], [1.05, 5.58, 35.52], [0.08, 7.7, 34.23], [1.04, 5.56, 32.92], [0.07, 7.71, 31.71], [1.03, 5.63, 30.3], [0.08, 2.39, 40.6], [-0.9, 4.51, 39.35], [0.07, 2.39, 38.1], [-3.81, 5.58, 36.8], [0.07, 2.39, 35.52], [-0.9, 4.51, 34.22], [0.07, 2.39, 32.92], [-0.89, 4.5, 31.66], [0.01, 2.39, 30.32]], "relaxed_positions_A": [[-0.69, 7.64, 7.4], [1.55, 3.16, 8.59], [-3.98, 5.82, 8.58], [2.35, 4.76, 9.34], [0.01, 2.14, 9.12], [-0.84, 9.1, 9.63], [-1.54, 6.43, 9.63], [0.72, 1.93, 10.94], [1.63, 4.59, 11.1], [-0.9, 5.36, 12.24], [-1.62, 8.05, 12.26], [0.0, 1.72, 12.78], [2.42, 4.38, 12.84], [-3.25, 6.02, 13.36], [0.87, 3.4, 13.37], [3.17, 4.15, 14.58], [-0.74, 6.82, 14.64], [1.56, 2.26, 15.85], [0.82, 4.95, 15.86], [2.43, 3.95, 16.4], [0.0, 1.29, 16.4], [-0.82, 8.25, 16.93], [-1.56, 5.63, 16.95], [0.74, 1.07, 18.15], [1.69, 3.74, 18.22], [3.99, 4.49, 19.42], [-1.61, 7.18, 19.44], [0.0, 0.86, 19.97], [2.43, 3.52, 19.97], [1.61, 5.16, 20.5], [0.87, 2.54, 20.52], [-1.69, 8.6, 21.73], [-0.74, 5.96, 21.79], [-3.3, 6.71, 23.0], [0.82, 4.09, 23.01], [2.39, 3.08, 23.56], [-0.01, 0.42, 23.52], [-0.87, 7.39, 24.11], [3.31, 4.72, 24.18], [-4.13, 5.46, 25.25], [1.71, 3.05, 25.55], [-0.62, 8.2, 26.65], [-0.74, 4.22, 27.06], [-0.13, 10.01, 26.8], [-2.19, 7.05, 26.92], [1.74, 3.56, 28.47], [-3.65, 5.87, 27.52], [-1.47, 6.41, 28.81], [-0.69, 2.33, 7.4], [1.55, 8.47, 8.59], [0.88, 5.82, 8.58], [-2.51, 4.76, 9.34], [0.01, 7.45, 9.12], [-0.84, 3.79, 9.63], [3.32, 6.43, 9.63], [0.72, 7.24, 10.94], [-3.23, 4.59, 11.1], [3.96, 5.36, 12.24], [-1.62, 2.74, 12.26], [0.0, 7.03, 12.78], [-2.44, 4.38, 12.84], [1.61, 6.02, 13.36], [0.87, 8.71, 13.37], [-1.69, 4.15, 14.58], [-0.74, 1.51, 14.64], [1.56, 7.57, 15.85], [-4.04, 4.95, 15.86], [-2.43, 3.95, 16.4], [0.0, 6.6, 16.4], [-0.82, 2.94, 16.93], [3.3, 5.63, 16.95], [0.74, 6.38, 18.15], [-3.17, 3.74, 18.22], [-0.87, 4.49, 19.42], [-1.61, 1.87, 19.44], [0.0, 6.17, 19.97], [-2.43, 3.52, 19.97], [-3.25, 5.16, 20.5], [0.87, 7.85, 20.52], [-1.69, 3.29, 21.73], [4.12, 5.96, 21.79], [1.56, 6.71, 23.0], [0.82, 9.4, 23.01], [-2.42, 3.09, 23.58], [-0.0, 5.76, 23.56], [-0.8, 2.06, 24.11], [-1.54, 4.78, 24.14], [0.73, 5.66, 25.36], [2.08, 8.22, 25.53], [-0.34, 2.1, 28.73], [2.98, 5.67, 26.78], [1.21, 4.54, 26.87], [-1.43, 2.39, 26.9], [-3.0, 3.47, 28.79], [1.03, 5.94, 28.74], [-0.71, 9.86, 28.79], [3.96, 4.52, 40.61], [2.99, 6.64, 39.36], [3.96, 4.52, 38.11], [0.08, 7.71, 36.81], [3.96, 4.52, 35.53], [2.99, 6.65, 34.24], [3.94, 4.55, 32.93], [2.96, 6.66, 31.68], [4.0, 4.61, 30.41], [-2.84, 3.46, 40.61], [-3.81, 5.58, 39.36], [-2.84, 3.46, 38.11], [2.99, 6.65, 36.81], [-2.84, 3.46, 35.53], [-3.81, 5.58, 34.24], [-2.84, 3.47, 32.93], [-3.8, 5.61, 31.66], [-2.84, 3.53, 30.39], [-1.87, 6.64, 40.61], [2.02, 3.46, 39.36], [-1.87, 6.64, 38.11], [-0.9, 4.52, 36.81], [-1.87, 6.65, 35.53], [2.02, 3.46, 34.22], [-1.86, 6.64, 32.93], [2.02, 3.44, 31.57], [-1.83, 6.52, 30.4], [1.05, 5.58, 40.61], [0.08, 7.7, 39.36], [1.05, 5.58, 38.11], [2.02, 3.46, 36.81], [1.05, 5.58, 35.53], [0.08, 7.71, 34.24], [1.04, 5.59, 32.92], [0.06, 7.74, 31.68], [1.03, 5.64, 30.34], [0.08, 2.4, 40.61], [-0.9, 4.52, 39.36], [0.08, 2.4, 38.11], [-3.81, 5.59, 36.81], [0.08, 2.4, 35.53], [-0.89, 4.52, 34.24], [0.08, 2.38, 32.91], [-0.86, 4.47, 31.65], [0.01, 2.32, 30.33]], "largest_force_eV_per_A": 0.048}, "notes_on_the_results": {"known_limit": "An outer plane is only partly filled on MgPdF₆(01-12) (which keeps F of a plane of F₂). Such a face's bare levels may be far from a real surface's, and so may the line-up where the crystals hardly bond. The crystals have begun to react or mix, which the values include, where atoms have lost at least half of their shortest bonds to their own crystal and are bonded to the other: 1 F of MgPdF₆ (from Mg to Si) and 3 F of MgPdF₆ (from Pd to Si). Against measurements of liquid metals on crystals with a gap, this method's works of separation did worse than predicting no change. They are those of ideal, clean faces, and can be many times the measured ones, above all on diamond, SiC and nitrides. Our DFT code often warns that a k-mesh, which is shifted off Γ, lacks the crystal's symmetry. For 107 bulk crystals with that warning, the HSE06 gaps were within 0.1 eV of VASP's. Its effect on the slabs is untested.", "warnings": ["The interface has rearranged, moving an atom of F in MgPdF₆ by 3.3 Å. The work includes that, and another search could end elsewhere."]}, "run_times": ["structure search with the learned potential PET-MAD and D3 (141 atoms): 658 s on 16 vCPUs (AMD EPYC).", "r²SCAN+rVV10 potentials and edges of a bulk crystal in our DFT code (8 atoms): 14 s on 16 vCPUs (Intel Xeon).", "HSE06 band edges of a bulk crystal in our DFT code (8 atoms): 21 s on 16 vCPUs (Intel Xeon).", "r²SCAN+rVV10 relaxation of a slab in our DFT code, 3 runs (45 to 141 atoms): 54 to 369 s each on 16 vCPUs (AMD EPYC, Intel Xeon).", "r²SCAN+rVV10 single point of a slab in our DFT code (141 atoms): 245 s on 60 vCPUs (AMD EPYC).", "r²SCAN+rVV10 single point of a slab in our DFT code, 2 runs (45 to 96 atoms): 31 to 112 s each on 16 vCPUs (AMD EPYC)."]}